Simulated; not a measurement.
{"formula": "Ba2Ta6O15(SeO3)2", "space_group": "C2/m", "property": "lattice thermal conductivity", "of": {"temperature_K": 300}, "method": {"name": "the phonons' Boltzmann equation with three-phonon, four-phonon and isotope scattering, and wave-like tunnelling between branches, on forces from r²SCAN", "program": "The DFT code, phono3py 4.13 and FourPhonon 1.3, with our own scripts for the force constants", "known_error": "In our test of r²SCAN near 300 K on 44 crystals that are bonded in three dimensions, it lay typically 13% above single crystals' measured values and 50% above polycrystals', and one in ten was off by a factor of 2."}, "notes": ["The crystal is taken as perfectly ordered, and any mixing of its elements on one kind of site, as in a solid solution, would usually lower the conductivity, and greatly if their masses differ widely.", "The conductivity is a mean over directions, for the perfect lattice as it is at 0 K, whether or not that survives to this temperature.", "The force constants were fitted to the forces in 70 randomly displaced supercells, with Born charges found by perturbation theory with r²SCAN.", "The strongest bonds set the cubic forces' share, which says little of a loosely held atom.", "The carriers' medians are weighted by the heat that each mode carries, and that of the free path needn't be the product of the other two. These medians follow whichever modes still carry the heat, so more scattering can raise them.", "Branches are counted from the lowest at each wavevector.", "The phonons' mesh has 210 wavevectors, and a listed mode's share of the heat is that of all its equivalent wavevectors together. The modes nearest Γ also stand for the longer waves that the mesh misses, so their shares, and those of the lowest frequencies, depend on the mesh.", "Tunnelling between branches is in the conductivity, and is left out of the shares of the heat and of the medians.", "An element's sites are numbered in the order in which the structure lists them.", "Wavevectors q are in the reciprocal axes of the conventional cell.", "The values leave out spin–orbit coupling.", "The remaining notes are on the crystal's structure and ground state.", "In a wide-gap oxide of Ti, V, Nb, Ta, Mo or W, the gap in r²SCAN is typically 0 to 15% below the measured edge of absorption, by our tests.", "With spin–orbit coupling a gap in r²SCAN is usually too narrow, so it needn't be nearer the real one than the gap without."], "values": {"conductivity_W_per_m_K": 2.1, "conductivity_by_axis_W_per_m_K": {"a": 2.2, "b": 2.6, "c": 1.6}, "isotopically_pure_conductivity_W_per_m_K": 2.1, "conductivity_in_100_nm_grains_W_per_m_K": 1.9, "conductivity_by_axis_within_one_100_nm_grain_W_per_m_K": {"a": 1.9, "b": 2.3, "c": 1.3}, "frequency_below_which_heat_is_carried_in_100_nm_grains_cm-1": {"50%": 60, "90%": 307}, "percent_of_heat_by_the_lowest_three_branches_in_100_nm_grains": 49, "lattice_thermal_diffusivity_mm2_per_s": 0.98, "isochoric_heat_capacity_MJ_per_m3_K": 2.19, "heat_carriers": {"median_free_path_nm": 19, "median_speed_km_per_s": 2.6, "median_lifetime_ps": 6.5, "percent_of_heat_capacity_that_carries_half_the_heat": 0.64}, "frequency_below_which_heat_is_carried_cm-1": {"50%": 48, "90%": 270}, "percent_of_heat_by_frequency_cm-1": {"0 to 50": 51, "50 to 100": 23, "100 to 150": 9, "150 to 200": 4, "200 to 250": 3, "250 to 300": 3, "300 to 350": 2, "350 to 400": 1, "over 400": 5}, "percent_of_heat_by_branch": {"1": 21, "2": 27, "3": 10, "4": 5, "5": 1, "6": 1, "7 to 93": 34}, "modes_that_carry_the_most_heat": [{"branch": 2, "at": "q = (0, 1/7, 1/5)", "equivalent_wavevectors": 4, "frequency_cm-1": 34, "speed_km_per_s": 3.2, "lifetime_ps": 16, "percent_of_heat": 3.5}, {"branch": 2, "at": "q = (0, 1/7, 0)", "equivalent_wavevectors": 2, "frequency_cm-1": 29, "speed_km_per_s": 3.4, "lifetime_ps": 20, "percent_of_heat": 3.1}, {"branch": 3, "at": "q = (0, 0, 1/5)", "equivalent_wavevectors": 2, "frequency_cm-1": 36, "speed_km_per_s": 5.0, "lifetime_ps": 10, "percent_of_heat": 2.8}, {"branch": 1, "at": "q = (0, 1/7, 1/5)", "equivalent_wavevectors": 4, "frequency_cm-1": 29, "speed_km_per_s": 2.6, "lifetime_ps": 20, "percent_of_heat": 2.8}, {"branch": 2, "at": "q = (0, 0, 1/5)", "equivalent_wavevectors": 2, "frequency_cm-1": 21, "speed_km_per_s": 3.0, "lifetime_ps": 27, "percent_of_heat": 2.7}, {"branch": 3, "at": "q = (0, 1/7, 0)", "equivalent_wavevectors": 2, "frequency_cm-1": 48, "speed_km_per_s": 5.0, "lifetime_ps": 7.6, "percent_of_heat": 2.5}, {"branch": 2, "at": "q = (1/3, 0, −1/5)", "equivalent_wavevectors": 2, "frequency_cm-1": 25, "speed_km_per_s": 2.6, "lifetime_ps": 36, "percent_of_heat": 2.4}, {"branch": 1, "at": "q = (1/3, 1/7, 0)", "equivalent_wavevectors": 4, "frequency_cm-1": 29, "speed_km_per_s": 2.8, "lifetime_ps": 15, "percent_of_heat": 2.4}], "heat_capacity_weighted_anharmonic_linewidth_percent_of_frequency": 3.8, "cubic_forces_at_classical_thermal_displacements_percent_of_harmonic": 14, "four_phonon_percent_of_heat_carrying_phonons_scattering": 13, "tunnelling_percent_of_conductivity": 34}, "structure": {"cell": {"a": 16.606, "b": 5.667, "c": 9.633, "beta": 97.18}, "sites": [["Ba", "4i", 0.1355, 0, 0.5338], ["Ta", "4i", 0.0996, 0, 0.9188], ["Ta", "4i", 0.3215, 0, 0.83], ["Ta", "4i", 0.4818, 0, 0.3334], ["Se", "4i", 0.2729, 0, 0.2692], ["O", "2a", 0, 0, 0], ["O", "4h", 0, 0.2799, 0.5], ["O", "4i", 0.2073, 0, 0.842], ["O", "4i", 0.3548, 0, 0.396], ["O", "4i", 0.4136, 0, 0.7164], ["O", "8j", 0.0632, 0.2403, 0.7783], ["O", "8j", 0.1458, 0.2502, 0.0519], ["O", "8j", 0.2201, 0.229, 0.333]], "relaxed_in": "r²SCAN", "starting_structure": "a guess, made by putting other elements into another crystal's structure, and relaxing or resizing it with learned potentials"}, "ground_state": {"method": "r²SCAN", "program": "dft", "energy_above_hull_meV_per_atom": 0, "magnetic_order": "none"}, "notes_on_the_results": {"notes": ["The conductivity would be 13% higher without four-phonon scattering, and 1% lower in the relaxation-time approximation.", "Our own correction for the longest sound waves, which phono3py's mesh samples poorly, gives 11% of the conductivity.", "The grains' walls are taken to scatter every phonon. The conductivity in grains includes 0.73 W/(m K) of tunnelling, which was calculated again with the walls' scattering added to the modes' widths. The values by axis within one grain include tunnelling.", "Tunnelling isn't calculated again for the mean values without four-phonon scattering and with one isotope of each element, but is held at 0.73 W/(m K).", "By the fitted force constants, the lowest optical mode at Γ is 49 cm⁻¹, with 68% of its kinetic energy on O (40% on O6 and 15% on O7) and 26% on Ta (20% on Ta3); and the lowest mode of the waves that double the cell, at the zone-boundary point q = (1, 0, 0), is 31 cm⁻¹, with 73% of its kinetic energy on O (19% on O6 and 12% on O7) and 19% on Ba. Under 40 cm⁻¹ the fit can be off by tens of cm⁻¹, and can hide a weak instability. A mode can be low because its atoms are heavy, so these shares needn't show which atom is held most loosely.", "A separate calculation of its harmonic spectrum, by frozen waves, found no imaginary mode at its own wavevectors."]}, "run_times": {"this_property": ["Drawing of randomly displaced supercells: 3 s on 4 vCPUs (AMD EPYC).", "r²SCAN single point, 74 runs: from 5 s (93 atoms, 2 k-points) to 70 s (155 atoms, 6 k-points) on 16 vCPUs, summing to 37 min.", "r²SCAN DFPT permittivity and Born charges with their ground state (31 atoms, 24 k-points, further k-points of its own for the field's response): 43 s on 16 vCPUs (Intel Xeon).", "phono3py and FourPhonon, phonon Boltzmann transport with three-phonon scattering and randomly sampled four-phonon processes, after a fit of force constants to given forces (31 atoms, 210 three-phonon q-points): 12 min on 16 vCPUs (Intel Xeon).", "Together these used 13 vCPU-hours."]}}